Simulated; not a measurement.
{"formula": "ErCmS3", "space_group": "Cmcm", "property": "magnetic ground state among collinear orders", "method": {"name": "r²SCAN", "program": "our DFT code", "known_error": "On compounds of Ce, Yb and the actinides in our tests, it told rightly whether a magnet has a net moment or is an antiferromagnet in 29 of 41, and gave moments to 30 of 43 that have no magnetic order."}, "notes": ["The moments are spins alone, and a site's is that within a sphere whose radius is about 0.4 of its atom's shortest bond.", "The values with spin–orbit coupling rest on a further run, with no atom moved and the spins started along c. All the others leave it out. That run, and the one without it on the same k-points, are VASP's in r²SCAN, since our DFT code can't add it with our PAW files that hold 4f electrons in the core. VASP's hold them there too.", "Nearly all the compounds of Cm from which the hull is built are copies of like elements' compounds, so a missing competing phase is likelier than usual.", "Er is calculated as trivalent, with its 4f electrons held in the core, so their moment and levels are left out. Its PAW file is pslibrary's, regenerated with an added f projector that was set by agreement with VASP.", "The gap in r²SCAN is typically 20 to 30% too narrow, by our tests.", "The ground state's values with spin–orbit coupling are our DFT code's without it, plus the changes that VASP finds in r²SCAN, since our DFT code can't add it with our PAW files that hold 4f electrons in the core."], "caution": "Some of these results are doubtful; see the notes after them.", "values": {"magnetic_order_without_4f_moments": "antiferromagnetic", "kind_of_order_is_decided_in_this_method": true, "net_moment_without_4f_moments_μB_per_formula_unit": 0.0, "site_moments_without_4f_moments_μB": {"Cm": [6.69, -6.69]}, "with_spin_orbit": {"sizes_of_spin_moments_without_4f_moments_μB": {"Cm": 6.51}}, "without_it_on_the_same_k_points": {"sizes_of_spin_moments_without_4f_moments_μB": {"Cm": 6.68}}, "list_of_orders": [{"order": "the ground state's order (spins opposed in all of the Cm–Cm pairs at 3.85 Å, half at 5.13 Å and half at 6.58 Å)", "energy_meV_per_magnetic_atom": -1.7}, {"order": "spins opposed in none of the Cm–Cm pairs at 3.85 Å, none at 5.13 Å and all at 6.58 Å", "energy_meV_per_magnetic_atom": -0.6}, {"order": "spins opposed in half of the Cm–Cm pairs at 3.85 Å, 3/4 at 5.13 Å and 3/4 at 6.58 Å", "energy_meV_per_magnetic_atom": -0.5}, {"order": "parallel spins", "energy_meV_per_magnetic_atom": 0}]}, "structure": {"cell": {"a": 3.848, "b": 12.576, "c": 9.51}, "sites": [["Er", "4a", 0, 0, 0], ["Cm", "4c", 0, 0.2517, 0.25], ["S", "4c", 0, 0.9085, 0.25], ["S", "8f", 0, 0.3568, 0.5666]], "relaxed_in": "r²SCAN", "starting_structure": "a guess, made by putting other elements into another crystal's structure, with its cell estimated from like compounds, by learned potentials and a fit to DFT's volumes"}, "ground_state": {"method": "r²SCAN", "program": "our DFT code", "energy_above_hull_meV_per_atom": 5}, "notes_on_the_results": {"notes": ["By their coarse meshes of k-points, the list's energies can be several meV off.", "Spins are opposed in all of the Cm–Cm pairs at 3.85 Å and in half at 5.13 Å. The spins form (110) layers 1.9 Å apart, two up and two down.", "This is the lowest state found from eight collinear starts. The list's distances and energies, per Cm, are from rougher runs with fewer k-points, on the structure relaxed from parallel spins. With the full k-points, and relaxed only where that promised a gain, this state lies 1.6 meV per Cm below parallel spins. Relaxing this order promised next to no gain, so its structure is the one to which the parallel start relaxed. The list leaves out further states, from +0.1 up."]}}